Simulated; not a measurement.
{"formula": "Y3Ni5Si", "space_group": "Imma", "property": "Bader charges", "method": {"name": "r²SCAN, with Bader's analysis of the density", "program": "our DFT code", "known_error": "In our tests on over 100 crystals, our DFT code's and VASP's mean charges of an element differed by 0.01 e in the median, and by about 0.3 e at most, in perchlorates, where our DFT code's match a calculation with all the electrons."}, "notes": ["Sites are numbered by element in the order of the structure's list, and are given only where an element's atoms differ by 0.05 e or more.", "A Bader charge is not an oxidation state: in a salt it's usually smaller, and in an alloy it also counts how the atoms share the space.", "Our own script averages the atoms' charges, and gives any maximum of the density on a bond between two like atoms of a non-metal or metalloid to those atoms.", "Electrons between the atoms, as in an electride, count as an atom's unless the density has a maximum there."], "structure": {"cell": {"a": 6.958, "b": 11.969, "c": 7.036}, "sites": [["Y", "4e", 0, 0.25, 0.6293], ["Y", "8h", 0, 0.0469, 0.2729], ["Ni", "4c", 0.25, 0.25, 0.25], ["Ni", "16j", 0.1987, 0.1082, 0.9363], ["Si", "4e", 0, 0.25, 0.0379]], "relaxed_in": "r²SCAN", "starting_structure": "a guess, made by putting other elements into a known structure and scaling its cell"}, "values": {"mean_charges_e": {"Y": 1.58, "Ni": -0.93, "Si": -0.1}, "charges_of_unlike_sites_e": {"Ni1": -0.77, "Ni2": -0.96}, "mean_basin_volumes_Å3": {"Y": 14.9, "Ni": 17.6, "Si": 13.8}}, "ground_state": {"method": "r²SCAN", "program": "our DFT code", "energy_above_hull_meV_per_atom": 49, "magnetic_order": "none"}, "run_times": {"this_property": ["Our DFT code, r²SCAN single point with Bader charges (18 atoms, 300 k-points): 17 s on 16 vCPUs (AMD EPYC)."]}}